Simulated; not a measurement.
{"series": "added O, on a monolayer of MoS₂", "what_changes": "the coverage", "about": "These values are gathered from the members' own records, and the series may have further members that aren't given here. A pair of members is compared in the methods that have both. The methods disagree on it if two put it in opposite orders, each by more than any stated margin, and it's otherwise too close to tell if one is within that margin. Signs are counted likewise. A percentage is null where the mean size is within the margin. Agreement between methods doesn't show that they're right.", "quantities": [{"quantity": "the mean energy of 1/2 O₂(g) → O(surface), in eV", "methods_and_checks": ["r²SCAN+rVV10, on the lowest structures that a search on learned potentials and DFT's relaxations found. A mean or a change counts from the starting surface. RPBE, rev-vdW-DF2 and HSE06 are single points on the r²SCAN+rVV10 structures and lattice, and of those only rev-vdW-DF2 has dispersion. The cell keeps the untreated lattice, so a modified layer can be strained. Energies have no zero-point, thermal or spin–orbit terms, and none is a barrier. These values haven't been checked against measurements."], "members": [{"member": "0.7 per nm², or 1/16 for each (1×1) cell of the unreconstructed face", "note": "The added atoms lie on the surface, and break none of its back bonds.", "r²SCAN+rVV10": -0.55, "RPBE": -0.26, "rev-vdW-DF2": -0.55, "HSE06": -0.34}, {"member": "2.9 per nm², or 1/4 for each (1×1) cell of the unreconstructed face", "note": "The added atoms lie on the surface, and break none of its back bonds. Its own record lists a doubt.", "r²SCAN+rVV10": -0.52, "RPBE": -0.23, "rev-vdW-DF2": -0.52, "HSE06": -0.3}, {"member": "5.7 per nm², or 1/2 for each (1×1) cell of the unreconstructed face", "note": "Back bonds broken in the cell: 10. Added atoms that lie beneath a neighbour: 2. Atoms other than H, N, O, S and halogens that lie over 1.2 Å from the starting places that they best match: 1 Mo (up to 3.7 Å; 1 lifted by over 1.5 Å, and at most 3.3). New bonds among the surface's own atoms: 2 S–S and 1 Mo–S.", "r²SCAN+rVV10": -1.03, "RPBE": -0.76, "rev-vdW-DF2": -1.05, "HSE06": -0.76}, {"member": "8.6 per nm², or 3/4 for each (1×1) cell of the unreconstructed face", "note": "Back bonds broken in the cell: 12. Added atoms that lie beneath a neighbour: 4. Atoms other than H, N, O, S and halogens that lie over 1.2 Å from the starting places that they best match: 1 Mo (up to 4.6 Å; 1 lifted by over 1.5 Å, and at most 4.4).", "r²SCAN+rVV10": -1.2, "RPBE": -0.91, "rev-vdW-DF2": -1.18, "HSE06": -0.97}, {"member": "11.5 per nm², or 1 for each (1×1) cell of the unreconstructed face", "note": "Back bonds broken in the cell: 15. Added atoms that lie beneath a neighbour: 5. Atoms other than H, N, O, S and halogens that lie over 1.2 Å from the starting places that they best match: 1 Mo (up to 4.4 Å; 1 lifted by over 1.5 Å, and at most 4.1). Its own record lists a doubt.", "r²SCAN+rVV10": -1.23, "RPBE": -0.92, "rev-vdW-DF2": -1.21, "HSE06": -0.98}], "agreement": {"margin": 0.03, "all methods": {"on_each_member's_sign": {"agree": 5, "disagree": 0}, "on_each_pair's_order": {"agree": 8, "disagree": 0, "too_close_to_tell": 2}}, "RPBE against r²SCAN+rVV10": {"on_each_member's_sign": {"agree": 5, "disagree": 0}, "on_each_pair's_order": {"agree": 8, "disagree": 0, "too_close_to_tell": 2}, "mean_difference": 0.29, "mean_absolute_difference_as_percent_of_the_mean_size": 32.0, "mean_absolute_difference_in_changes_between_members_as_percent_of_their_mean_size": 3.9}, "rev-vdW-DF2 against r²SCAN+rVV10": {"on_each_member's_sign": {"agree": 5, "disagree": 0}, "on_each_pair's_order": {"agree": 8, "disagree": 0, "too_close_to_tell": 2}, "mean_difference": 0.004, "mean_absolute_difference_as_percent_of_the_mean_size": 1.3, "mean_absolute_difference_in_changes_between_members_as_percent_of_their_mean_size": 4.8}, "HSE06 against r²SCAN+rVV10": {"on_each_member's_sign": {"agree": 5, "disagree": 0}, "on_each_pair's_order": {"agree": 8, "disagree": 0, "too_close_to_tell": 2}, "mean_difference": 0.236, "mean_absolute_difference_as_percent_of_the_mean_size": 26.0, "mean_absolute_difference_in_changes_between_members_as_percent_of_their_mean_size": 7.2}}}, {"quantity": "the rise of the vacuum level over the slab's inside, in eV", "methods_and_checks": [{"for": ["0.7 per nm², or 1/16 for each (1×1) cell of the unreconstructed face", "2.9 per nm², or 1/4 for each (1×1) cell of the unreconstructed face"], "about": "r²SCAN+rVV10, on the lowest structures that a search on learned potentials and DFT's relaxations found. A mean or a change counts from the starting surface. RPBE, rev-vdW-DF2 and HSE06 are single points on the r²SCAN+rVV10 structures and lattice, and of those only rev-vdW-DF2 has dispersion. The cell keeps the untreated lattice, so a modified layer can be strained. Energies have no zero-point, thermal or spin–orbit terms, and none is a barrier. These values haven't been checked against measurements."}, {"for": ["5.7 per nm², or 1/2 for each (1×1) cell of the unreconstructed face", "8.6 per nm², or 3/4 for each (1×1) cell of the unreconstructed face", "11.5 per nm², or 1 for each (1×1) cell of the unreconstructed face"], "about": "r²SCAN+rVV10, on the lowest structures that a search on learned potentials and DFT's relaxations found. A mean or a change counts from the starting surface. RPBE, rev-vdW-DF2 and HSE06 are single points on the r²SCAN+rVV10 structures and lattice, and of those only rev-vdW-DF2 has dispersion. The cell keeps the untreated lattice, so a modified layer can be strained. Energies have no zero-point, thermal or spin–orbit terms, and none is a barrier. These values haven't been checked against measurements. A rebuilt layer's shift of levels depends on the structure that its search ended in, which all the methods share. In 76 such layers a second search moved it by a mean 22% (0.24 eV) in r²SCAN+rVV10, and by up to 2 eV, with a change of sign. It moved 78 plain overlayers' shifts by a mean 4%, and seven of those by 0.05 to 0.5 eV."}], "members": [{"member": "0.7 per nm², or 1/16 for each (1×1) cell of the unreconstructed face", "r²SCAN+rVV10": 0.28, "RPBE": 0.27, "rev-vdW-DF2": 0.27, "HSE06": 0.3}, {"member": "2.9 per nm², or 1/4 for each (1×1) cell of the unreconstructed face", "note": "Its own record lists a doubt.", "r²SCAN+rVV10": 1.03, "RPBE": 1.0, "rev-vdW-DF2": 1.01, "HSE06": 1.13}, {"member": "5.7 per nm², or 1/2 for each (1×1) cell of the unreconstructed face", "r²SCAN+rVV10": 1.75, "RPBE": 1.7, "rev-vdW-DF2": 1.68, "HSE06": 1.85}, {"member": "8.6 per nm², or 3/4 for each (1×1) cell of the unreconstructed face", "r²SCAN+rVV10": 1.2, "RPBE": 1.14, "rev-vdW-DF2": 1.1, "HSE06": 1.31}, {"member": "11.5 per nm², or 1 for each (1×1) cell of the unreconstructed face", "note": "Its own record lists a doubt.", "r²SCAN+rVV10": 1.3, "RPBE": 1.19, "rev-vdW-DF2": 1.17, "HSE06": 1.65}], "agreement": {"margin": 0.03, "all methods": {"on_each_member's_sign": {"agree": 5, "disagree": 0}, "on_each_pair's_order": {"agree": 10, "disagree": 0}}, "RPBE against r²SCAN+rVV10": {"on_each_member's_sign": {"agree": 5, "disagree": 0}, "on_each_pair's_order": {"agree": 10, "disagree": 0}, "mean_difference": -0.052, "mean_absolute_difference_as_percent_of_the_mean_size": 4.7, "mean_absolute_difference_in_changes_between_members_as_percent_of_their_mean_size": 7.2}, "rev-vdW-DF2 against r²SCAN+rVV10": {"on_each_member's_sign": {"agree": 5, "disagree": 0}, "on_each_pair's_order": {"agree": 10, "disagree": 0}, "mean_difference": -0.066, "mean_absolute_difference_as_percent_of_the_mean_size": 5.9, "mean_absolute_difference_in_changes_between_members_as_percent_of_their_mean_size": 10.0}, "HSE06 against r²SCAN+rVV10": {"on_each_member's_sign": {"agree": 5, "disagree": 0}, "on_each_pair's_order": {"agree": 10, "disagree": 0}, "mean_difference": 0.136, "mean_absolute_difference_as_percent_of_the_mean_size": 12.2, "mean_absolute_difference_in_changes_between_members_as_percent_of_their_mean_size": 20.9}}}, {"quantity": "the energy to take off SO(g), in eV", "methods_and_checks": ["r²SCAN+rVV10. Each value is one local removal from the lowest structure that a search found, with ligands from within 5 Å. What stays behind was only relaxed, so a value is an upper bound, and can jump by several eV between members with the atom that was within reach and how well its hole heals. All the methods share those structures, so their agreement doesn't make such a jump a trend in etching. None has been checked against a measurement. RPBE, rev-vdW-DF2 and HSE06 are single points on the r²SCAN+rVV10 structures and lattice, and of those only rev-vdW-DF2 has dispersion. The cell keeps the untreated lattice, so a modified layer can be strained. Energies have no zero-point, thermal or spin–orbit terms, and none is a barrier."], "members": [{"member": "0.7 per nm², or 1/16 for each (1×1) cell of the unreconstructed face", "note": "Bonds cut: 3 Mo–S. It had 1 of its 1 ligand already.", "r²SCAN+rVV10": 3.7, "RPBE": 2.6, "rev-vdW-DF2": 3.61, "HSE06": 3.43}, {"member": "2.9 per nm², or 1/4 for each (1×1) cell of the unreconstructed face", "note": "Bonds cut: 3 Mo–S and 1 O–S. It had none of its 1 ligand, and took 1 from other atoms. Its own record lists a doubt.", "r²SCAN+rVV10": 3.59, "RPBE": 2.47, "rev-vdW-DF2": 3.49, "HSE06": 3.3}], "agreement": {"margin": 0.03, "all methods": {"on_each_member's_sign": {"agree": 2, "disagree": 0}, "on_each_pair's_order": {"agree": 1, "disagree": 0}}, "RPBE against r²SCAN+rVV10": {"on_each_member's_sign": {"agree": 2, "disagree": 0}, "on_each_pair's_order": {"agree": 1, "disagree": 0}, "mean_difference": -1.11, "mean_absolute_difference_as_percent_of_the_mean_size": 30.5, "mean_absolute_difference_in_changes_between_members_as_percent_of_their_mean_size": 18.2}, "rev-vdW-DF2 against r²SCAN+rVV10": {"on_each_member's_sign": {"agree": 2, "disagree": 0}, "on_each_pair's_order": {"agree": 1, "disagree": 0}, "mean_difference": -0.095, "mean_absolute_difference_as_percent_of_the_mean_size": 2.6, "mean_absolute_difference_in_changes_between_members_as_percent_of_their_mean_size": 9.1}, "HSE06 against r²SCAN+rVV10": {"on_each_member's_sign": {"agree": 2, "disagree": 0}, "on_each_pair's_order": {"agree": 1, "disagree": 0}, "mean_difference": -0.28, "mean_absolute_difference_as_percent_of_the_mean_size": 7.7, "mean_absolute_difference_in_changes_between_members_as_percent_of_their_mean_size": 18.2}}}, {"quantity": "the energy to take off SO₂(g), in eV", "methods_and_checks": ["r²SCAN+rVV10. Each value is one local removal from the lowest structure that a search found, with ligands from within 5 Å. What stays behind was only relaxed, so a value is an upper bound, and can jump by several eV between members with the atom that was within reach and how well its hole heals. All the methods share those structures, so their agreement doesn't make such a jump a trend in etching. None has been checked against a measurement. RPBE, rev-vdW-DF2 and HSE06 are single points on the r²SCAN+rVV10 structures and lattice, and of those only rev-vdW-DF2 has dispersion. The cell keeps the untreated lattice, so a modified layer can be strained. Energies have no zero-point, thermal or spin–orbit terms, and none is a barrier."], "members": [{"member": "2.9 per nm², or 1/4 for each (1×1) cell of the unreconstructed face", "note": "Bonds cut: 3 Mo–S and 1 O–S. It had 1 of its 2 ligands, and took 1 from other atoms. With the rest in its lowest known form it would be -2.41 eV in r²SCAN+rVV10. Its own record lists a doubt.", "r²SCAN+rVV10": 1.29, "RPBE": -0.02, "rev-vdW-DF2": 1.05, "HSE06": 0.8}, {"member": "5.7 per nm², or 1/2 for each (1×1) cell of the unreconstructed face", "note": "Bonds cut: 2 S–S, 1 Mo–S, 1 O–S and 1 Mo–O. It had none of its 2 ligands, and took 2 from other atoms.", "r²SCAN+rVV10": 1.88, "RPBE": 0.64, "rev-vdW-DF2": 1.85, "HSE06": 1.12}, {"member": "8.6 per nm², or 3/4 for each (1×1) cell of the unreconstructed face", "note": "Bonds cut: 1 O–S and 1 Mo–O. It had 2 of its 2 ligands, but by the net change it left 1 of those behind, and took 1 from other atoms. Its own record lists a doubt.", "r²SCAN+rVV10": 0.33, "RPBE": -0.53, "rev-vdW-DF2": 0.15, "HSE06": 0.09}], "agreement": {"margin": 0.03, "all methods": {"on_each_member's_sign": {"agree": 1, "disagree": 1, "too_close_to_tell": 1}, "on_each_pair's_order": {"agree": 3, "disagree": 0}}, "RPBE against r²SCAN+rVV10": {"on_each_member's_sign": {"agree": 1, "disagree": 1, "too_close_to_tell": 1}, "on_each_pair's_order": {"agree": 3, "disagree": 0}, "mean_difference": -1.14, "mean_absolute_difference_as_percent_of_the_mean_size": 97.4, "mean_absolute_difference_in_changes_between_members_as_percent_of_their_mean_size": 29.0}, "rev-vdW-DF2 against r²SCAN+rVV10": {"on_each_member's_sign": {"agree": 3, "disagree": 0}, "on_each_pair's_order": {"agree": 3, "disagree": 0}, "mean_difference": -0.15, "mean_absolute_difference_as_percent_of_the_mean_size": 12.9, "mean_absolute_difference_in_changes_between_members_as_percent_of_their_mean_size": 13.5}, "HSE06 against r²SCAN+rVV10": {"on_each_member's_sign": {"agree": 3, "disagree": 0}, "on_each_pair's_order": {"agree": 3, "disagree": 0}, "mean_difference": -0.497, "mean_absolute_difference_as_percent_of_the_mean_size": 42.6, "mean_absolute_difference_in_changes_between_members_as_percent_of_their_mean_size": 33.5}}}]}